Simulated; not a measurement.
{"formula": "Ti3NbSn2", "space_group": "P-3m1", "property": "Bader charges", "method": {"name": "r²SCAN, with Bader's analysis of the density", "program": "our DFT code", "known_error": "In our tests on over 100 crystals, our DFT code's and VASP's mean charges of an element differed by 0.01 e in the median, and by about 0.3 e at most, in perchlorates, where our DFT code's match a calculation with all the electrons."}, "notes": ["Sites are numbered by element in the order of the structure's list, and are given only where an element's atoms differ by 0.05 e or more.", "A Bader charge is not an oxidation state: in a salt it's usually smaller, and in an alloy it also counts how the atoms share the space.", "Our own script averages the atoms' charges, and gives any maximum of the density on a bond between two like atoms of a non-metal or metalloid to those atoms.", "Electrons between the atoms, as in an electride, count as an atom's unless the density has a maximum there.", "The values leave out spin–orbit coupling."], "caution": "The crystal's structure or ground state is in some doubt; see the notes after the results.", "structure": {"cell": {"a": 4.698, "c": 5.711}, "sites": [["Ti", "1a", 0, 0, 0], ["Ti", "2d", "1/3", "2/3", 0.2986], ["Nb", "1b", 0, 0, 0.5], ["Sn", "2d", "1/3", "2/3", 0.7822]], "relaxed_in": "r²SCAN", "starting_structure": "a guess, made by putting other elements into another crystal's structure, and relaxing or resizing it with learned potentials"}, "values": {"mean_charges_e": {"Ti": 0.97, "Nb": -0.16, "Sn": -1.37}, "charges_of_unlike_sites_e": {"Ti1": 0.92, "Ti2": 0.99}, "mean_basin_volumes_Å3": {"Ti": 12.4, "Nb": 20.2, "Sn": 26.0}}, "ground_state": {"method": "r²SCAN", "program": "our DFT code", "energy_above_hull_meV_per_atom": 0, "magnetic_order": "antiferromagnetic"}, "notes_on_the_results": {"notes": ["The remaining notes are on the crystal's structure and ground state.", "Only some starts reach its moments, and DFT often gives such a metal moments that the real one lacks, so this one's may not be real."]}, "run_times": {"this_property": ["Our DFT code, r²SCAN single point with Bader charges (12 atoms, 540 k-points, spin-polarised): 31 s on 16 vCPUs (AMD EPYC)."]}}